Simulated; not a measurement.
{"formula": "GdFe2AsN", "space_group": "Cmcm", "property": "Bader charges", "method": {"name": "r²SCAN, with Bader's analysis of the density", "program": "our DFT code", "known_error": "In our tests on over 100 crystals, our DFT code's and VASP's mean charges of an element differed by 0.01 e in the median, and by about 0.3 e at most, in perchlorates, where our DFT code's match a calculation with all the electrons."}, "notes": ["A Bader charge is not an oxidation state: in a salt it's usually smaller, and in an alloy it also counts how the atoms share the space.", "Our own script averages the atoms' charges, and gives any maximum of the density on a bond between two like atoms of a non-metal or metalloid to those atoms.", "Electrons between the atoms, as in an electride, count as an atom's unless the density has a maximum there.", "The remaining notes are on the crystal's structure and ground state.", "r²SCAN can give a metal moments that are too large, or that the real one lacks, and can choose the wrong order."], "structure": {"cell": {"a": 3.578, "b": 11.017, "c": 7.257}, "sites": [["Gd", "4c", 0, 0.4643, 0.25], ["Fe", "8f", 0, 0.1687, 0.0447], ["As", "4c", 0, 0.7346, 0.25], ["N", "4a", 0, 0, 0]], "relaxed_in": "r²SCAN", "starting_structure": "a guess, made by putting other elements into another crystal's structure, and relaxing or resizing it with learned potentials"}, "values": {"mean_charges_e": {"Gd": 1.75, "Fe": 0.5, "As": -1.1, "N": -1.66}, "mean_basin_volumes_Å3": {"Gd": 15.7, "Fe": 11.6, "As": 19.4, "N": 13.1}}, "ground_state": {"method": "r²SCAN", "program": "our DFT code", "energy_above_hull_meV_per_atom": 1, "magnetic_order": "antiferromagnetic"}, "run_times": {"this_property": ["Our DFT code, r²SCAN single point with Bader charges (20 atoms, 300 k-points, spin-polarised): 3.9 min on 16 vCPUs (Intel Xeon)."]}}